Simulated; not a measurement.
{"series": "Pairs of N on a site of C with a defect on a site of C in 4H-SiC, at the charge 0", "what_changes": "the partner", "about": "These values are gathered from the members' own records, and the series may have further members that aren't given here. A pair of members is compared in the methods that have both. The methods disagree on it if two put it in opposite orders, each by more than any stated margin, and it's otherwise too close to tell if one is within that margin. Signs are counted likewise. A percentage is null where the mean size is within the margin. Agreement between methods doesn't show that they're right.", "quantities": [{"quantity": "the relaxation volume, in Å³", "methods_and_checks": ["Plane-wave PAW DFT, from supercells' stresses, with each method on its own lattice. Against measurements, and as a share of their mean size, HSE06 missed the volumes of 12 dopants in Si, Ge, GaAs and diamond by 20% on average, the pressure shifts of 16 levels in Si, Ge, GaAs and InP by 19%, and the traceless dipoles of 6 defects in Si and diamond by 26%, with every clear sign right. Most of those levels' shifts are largely the band's own. No other host was checked, and so no oxide or nitride."], "members": [{"member": "B on a site of C", "HSE06": 2.1, "DD-r²SCAN": 2.2, "r²SCAN": 2.3}, {"member": "Cl on a site of C", "HSE06": 13.3, "DD-r²SCAN": 13.4, "r²SCAN": 13.6}, {"member": "F on a site of C", "HSE06": 5.3, "DD-r²SCAN": 5.4, "r²SCAN": 5.6}, {"member": "N on a site of C", "HSE06": -0.7, "DD-r²SCAN": -0.8, "r²SCAN": -0.7}, {"member": "P on a site of C", "HSE06": 10.5, "DD-r²SCAN": 10.6, "r²SCAN": 10.7}, {"member": "S on a site of C", "HSE06": 9.7, "DD-r²SCAN": 9.7, "r²SCAN": 9.8}, {"member": "a vacancy of C", "HSE06": -2.8, "DD-r²SCAN": -2.6, "r²SCAN": -2.5}], "agreement": {"margin": 0.7, "all methods": {"on_each_member's_sign": {"agree": 6, "disagree": 0, "too_close_to_tell": 1}, "on_each_pair's_order": {"agree": 21, "disagree": 0}}, "DD-r²SCAN against HSE06": {"on_each_member's_sign": {"agree": 6, "disagree": 0, "too_close_to_tell": 1}, "on_each_pair's_order": {"agree": 21, "disagree": 0}, "mean_difference": 0.0714, "mean_absolute_difference_as_percent_of_the_mean_size": 1.6, "mean_absolute_difference_in_changes_between_members_as_percent_of_their_mean_size": 1.4}, "r²SCAN against HSE06": {"on_each_member's_sign": {"agree": 6, "disagree": 0, "too_close_to_tell": 1}, "on_each_pair's_order": {"agree": 21, "disagree": 0}, "mean_difference": 0.2, "mean_absolute_difference_as_percent_of_the_mean_size": 3.2, "mean_absolute_difference_in_changes_between_members_as_percent_of_their_mean_size": 1.8}}}]}